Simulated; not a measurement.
{"series": "Pairs of La on a site of Al with a defect on a site of O in α-Al2O3, at the charge 0", "what_changes": "the partner", "about": "These values are gathered from the members' own records, and the series may have further members that aren't given here. A pair of members is compared in the methods that have both. The methods disagree on it if two put it in opposite orders, each by more than any stated margin, and it's otherwise too close to tell if one is within that margin. Signs are counted likewise. A percentage is null where the mean size is within the margin. Agreement between methods doesn't show that they're right.", "quantities": [{"quantity": "the relaxation volume, in Å³", "methods_and_checks": ["Plane-wave PAW DFT, from supercells' stresses, with each method on its own lattice. Against measurements, and as a share of their mean size, HSE06 missed the volumes of 12 dopants in Si, Ge, GaAs and diamond by 20% on average, the pressure shifts of 16 levels in Si, Ge, GaAs and InP by 19%, and the traceless dipoles of 6 defects in Si and diamond by 26%, with every clear sign right. Most of those levels' shifts are largely the band's own. No other host was checked, and so no oxide or nitride."], "members": [{"member": "C on a site of O", "HSE06": 22.3, "DD-r²SCAN": 22.1, "r²SCAN": 22.4}, {"member": "a vacancy of O", "HSE06": 14.3, "DD-r²SCAN": 14.3, "r²SCAN": 14.5}], "agreement": {"margin": 0.7, "all methods": {"on_each_member's_sign": {"agree": 2, "disagree": 0}, "on_each_pair's_order": {"agree": 1, "disagree": 0}}, "DD-r²SCAN against HSE06": {"on_each_member's_sign": {"agree": 2, "disagree": 0}, "on_each_pair's_order": {"agree": 1, "disagree": 0}, "mean_difference": -0.1, "mean_absolute_difference_as_percent_of_the_mean_size": 0.5, "mean_absolute_difference_in_changes_between_members_as_percent_of_their_mean_size": 2.5}, "r²SCAN against HSE06": {"on_each_member's_sign": {"agree": 2, "disagree": 0}, "on_each_pair's_order": {"agree": 1, "disagree": 0}, "mean_difference": 0.15, "mean_absolute_difference_as_percent_of_the_mean_size": 0.8, "mean_absolute_difference_in_changes_between_members_as_percent_of_their_mean_size": 1.3}}}]}